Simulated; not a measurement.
{"material": "amorphous Ge₃₈As₅Se₄₉S₈", "family": "chalcogenide glasses", "design": {"Ge": 38, "As": 5, "Sb": 0, "Si": 0, "Ga": 0, "chalcogens": {"Se": 86, "S": 14}}, "nominal_atomic_percent": {"Ge": 38, "As": 5, "Se": 49.02, "S": 7.98}, "method": "One small cell of this glass, which a learned potential quenched from the melt. r²SCAN-D3 in the DFT code relaxed the atoms without spin, in a cell whose volume the potential had set, and HSE06 was run on the result. A gap lies between a cell's highest filled and lowest empty levels at Γ. The gap without tail states leaves about four orbitals per hundred atoms out of each band. The formation energy is from the elements' crystals, with no correction. The quench is many orders of magnitude faster than any real melt's, and the glass has no hydrogen or pores, so a deposited film may be denser or lighter. This composition may crystallise or unmix when it is really melted. In tests r²SCAN-D3 lowered the potential's resting cells by 20 to 75 meV/atom, so the potential's structures are approximate.", "check_against_measurements": "None of these values has been checked against measurements.", "atoms_in_the_cell": {"As": 4, "Ge": 30, "S": 6, "Se": 39}, "shows_crystalline_order": false, "formation_energy_ev_per_atom": -0.163, "r2scan_gap_ev": 0.855, "r2scan_gap_without_tail_states_ev": 1.558, "hse06_gap_ev": 1.253, "hse06_gap_without_tail_states_ev": 2.036, "relaxation": {"converged": true, "steps": 21, "energy_change_ev": -2.166, "largest_force_left_ev_per_angstrom": 0.046}, "structure_from_the_learned_potential": {"cubic_cell_side_angstrom": 13.091, "positions_angstrom": {"As": [[4.466, 1.712, 1.189], [8.969, 12.592, 12.426], [10.103, 6.638, 0.654], [5.174, 11.868, 5.332]], "Ge": [[11.07, 3.602, 4.706], [7.168, 3.044, 4.923], [0.275, 1.472, 5.212], [9.56, 8.271, 4.889], [2.642, 7.813, 0.217], [12.88, 8.64, 5.539], [2.4, 1.036, 2.345], [0.036, 1.829, 0.12], [3.442, 0.995, 12.127], [4.378, 6.58, 9.404], [5.736, 12.389, 9.289], [1.502, 11.837, 1.641], [3.347, 9.019, 6.661], [5.351, 4.566, 7.258], [11.742, 8.441, 13.081], [10.101, 2.569, 11.607], [0.265, 8.102, 3.038], [8.685, 5.978, 11.823], [1.765, 4.779, 3.499], [1.614, 6.239, 7.438], [12.177, 2.646, 8.666], [8.486, 9.222, 12.175], [7.44, 0.219, 2.708], [7.341, 1.197, 6.829], [10.395, 7.018, 8.034], [10.392, 10.836, 7.262], [0.876, 11.281, 11.198], [4.967, 6.297, 11.836], [0.803, 11.42, 7.585], [9.005, 4.754, 7.394]], "S": [[7.929, 7.713, 10.612], [11.988, 9.53, 1.93], [10.391, 2.898, 6.984], [11.269, 6.853, 5.828], [11.255, 3.012, 0.366], [1.074, 2.805, 1.882]], "Se": [[2.363, 11.817, 9.259], [9.332, 12.277, 1.712], [2.951, 11.67, 12.611], [7.054, 11.107, 12.106], [1.958, 10.684, 5.593], [8.404, 8.213, 1.25], [8.091, 12.942, 8.718], [7.58, 12.253, 4.908], [6.057, 6.778, 7.707], [6.74, 4.834, 12.579], [11.129, 10.348, 4.895], [11.515, 1.303, 3.82], [2.514, 0.921, 4.704], [3.022, 5.488, 13.009], [2.645, 8.276, 8.895], [8.314, 5.16, 5.091], [1.47, 2.188, 11.374], [2.523, 8.716, 2.41], [0.447, 3.885, 5.602], [7.689, 2.566, 2.646], [0.785, 8.429, 11.871], [8.779, 8.803, 7.249], [10.097, 4.654, 10.432], [12.558, 12.648, 0.458], [7.979, 1.703, 12.282], [12.93, 5.876, 2.381], [4.921, 3.88, 5.068], [11.109, 1.016, 10.177], [5.391, 12.662, 1.685], [7.066, 3.37, 8.433], [3.293, 4.517, 8.576], [12.405, 9.616, 8.22], [4.959, 1.432, 10.402], [4.93, 0.51, 7.066], [4.777, 8.587, 12.536], [12.601, 0.372, 7.217], [3.011, 6.947, 5.541], [5.55, 9.909, 6.689], [10.656, 9.938, 11.577]]}}, "structure_relaxed_by_dft": {"cubic_cell_side_angstrom": 13.091, "positions_angstrom": {"As": [[4.551, 1.569, 1.474], [9.036, 12.559, 12.399], [9.76, 6.505, 0.746], [5.341, 11.996, 5.435]], "Ge": [[11.105, 3.92, 4.617], [7.169, 2.797, 5.062], [0.262, 1.597, 4.999], [9.481, 8.62, 4.983], [2.374, 7.645, 0.101], [12.925, 8.525, 5.595], [2.434, 0.822, 2.382], [0.081, 1.939, 0.222], [3.733, 0.782, 12.345], [4.266, 6.48, 9.211], [5.83, 11.943, 9.442], [1.386, 11.739, 1.573], [3.346, 9.026, 6.572], [5.266, 4.4, 7.183], [11.562, 8.22, 0.094], [10.269, 2.677, 11.55], [0.28, 8.001, 3.143], [8.464, 5.965, 11.802], [1.739, 4.749, 3.342], [1.075, 6.838, 7.266], [12.365, 2.696, 8.403], [8.335, 9.266, 12.227], [7.57, 0.046, 2.75], [7.92, 0.965, 7.249], [10.508, 6.968, 7.874], [10.37, 10.994, 7.448], [0.904, 12.436, 10.958], [4.766, 6.366, 11.647], [0.834, 11.673, 7.663], [8.91, 4.894, 7.27]], "S": [[7.76, 7.761, 10.652], [11.854, 9.274, 2.035], [10.468, 3.148, 6.921], [11.09, 6.892, 5.553], [11.67, 3.535, 0.012], [1.459, 2.818, 1.789]], "Se": [[2.54, 12.418, 8.994], [9.354, 12.067, 1.68], [2.834, 11.64, 12.558], [6.972, 11.195, 12.223], [1.836, 10.656, 5.657], [8.244, 8.237, 1.28], [8.215, 12.366, 9.152], [7.699, 11.959, 4.881], [5.983, 6.68, 7.603], [6.44, 4.86, 12.412], [11.385, 10.382, 5.095], [11.506, 1.502, 3.653], [2.485, 0.887, 4.759], [2.846, 5.365, 12.645], [2.603, 8.36, 8.818], [8.178, 5.06, 4.991], [1.638, 1.85, 11.439], [2.513, 8.348, 2.33], [0.538, 3.936, 5.51], [7.79, 2.371, 2.729], [0.481, 8.222, 11.86], [8.933, 8.876, 7.503], [9.846, 4.681, 10.337], [12.47, 12.849, 0.636], [8.244, 1.769, 12.377], [12.832, 5.816, 2.392], [4.824, 3.774, 5.01], [11.25, 1.166, 10.069], [5.442, 12.485, 1.904], [7.162, 3.392, 8.336], [3.353, 4.368, 8.62], [12.434, 10.26, 8.775], [5.324, 1.073, 10.717], [5.397, 0.457, 7.288], [4.443, 8.589, 12.399], [12.46, 0.477, 6.966], [2.891, 6.933, 5.574], [5.576, 9.776, 6.461], [10.575, 9.857, 11.748]]}}, "run_times": ["a learned potential's quench at 0.5 K/ps in LAMMPS, 4 melts to a run, 4 runs (400 atoms): 6,695 to 7,127 s each on 4 vCPUs (AMD EPYC).", "a learned potential's quench of 6 small cells in LAMMPS (79 atoms): 259 s on 4 vCPUs (Intel Xeon).", "r²SCAN-D3 relaxation, 6 runs (78 to 82 atoms): 139 to 260 s each on 16 vCPUs (AMD EPYC, Intel Xeon).", "r²SCAN-D3 single point, 6 runs (78 to 82 atoms): 9 to 19 s each on 16 vCPUs (AMD EPYC, Intel Xeon).", "HSE06 single point, 6 runs (78 to 82 atoms): 25 to 54 s each on 16 vCPUs (AMD EPYC, Intel Xeon)."]}